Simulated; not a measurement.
{"material": "Pm-3m CoAl(110) on Fd-3m Si(110)", "family": "metals on semiconductors and insulators", "design": {"substrate": "Si", "film": "CoAl", "fit": 1}, "method": "One abrupt interface between two stoichiometric slabs in vacuum, at 0 K, with the film strained to the substrate. Indices are on the axes of each space group's standard setting. Each crystal was relaxed beforehand in r²SCAN+rVV10 in VASP. The learned potential PET-MAD ranked its faces and endings, and with D3 chose the arrangement, and but for magnetic metals and some other magnets set the film's thinning and inner displacements and each slab's far face, which DFT holds as they are. r²SCAN+rVV10 in our DFT code (PAW, 480 eV, dipole correction) relaxed up to 6 Å on each side of the interface, and the same atoms of each slab alone, for up to three pairs of endings. The values are those of the pair with the highest work of separation less the cost of its two cuts, which is the potential's less what the bare slabs gain in DFT. Band edges are those of the unstrained bulk crystals in HSE06, plus any spin–orbit shift from r²SCAN in VASP, lined up by the atoms' potentials in each slab's middle, and followed to the interface along any field there.", "check_against_measurements": {"summary": "The barriers were compared with published measurements on 249 pairs, whatever face was measured and with a pair's two barriers related by its measured gap, and were 0.45 eV off for electrons and 0.53 for holes (root mean square), with the largest misses on wide gaps. Their differences between two substrates under one metal beat predicting none, though for electrons only narrowly without the gaps of over 5 eV, but those between two metals on one substrate didn't: they were 0.44 eV off against 0.38, though 70% of those measured at 0.2 eV or more had the right sign. The works were compared with those of 62 pairs, mostly from liquid drops on ceramics or glass and then raised by 28% (the median by which the solid metals' calculated surface energies exceed their liquids' measured surface tensions), and were 0.76 J/m² too high on average, most of all on nitrides, SiC and diamond, and their differences were worse than predicting none (1.04 against 0.54 J/m²). The dipole is unchecked. Where two metals' barriers were calculated to differ by 0.65 eV or more, the measured difference was typically a third of that, so a ranking of metals is the calculation's, and may not hold in real contacts. The 25 electron barriers that were calculated at 0.6 eV or less, with 1.5 eV or more for holes, were 0.5 eV too low on average. About a fifth of the library was added after this comparison: most of its magnets, ordered alloys and semimetals, every crystal of over 24 atoms, and those with Pr, Nd or a noble gas. Eleven electron barriers with those metals, seven of them Cr's, were then 0.77 eV off, or 0.43 without Cr on BN, which was 2.2 eV too low. Three more were stopped unfinished.", "properties": {"electron barrier": {"bar": "missed, with an error in a change of substrate of 0.63 eV, against a bar of 0.40 and 1.31 for predicting no change", "least_change_taken_as_resolved": "0.65 eV"}, "hole barrier": {"bar": "missed, with an error in a change of substrate of 0.80 eV, against a bar of 0.40 and 1.71 for predicting no change", "least_change_taken_as_resolved": "0.8 eV"}}, "failed": {"a barrier's change between two metals on one substrate": "an error of 0.44 eV, against a bar of 0.40 and 0.38 for predicting no change", "work of separation": "an error in a change of 1.04 J/m², against a bar of 0.45 and 0.54 for predicting no change"}}, "known_limit": "Against measurements of liquid metals on crystals with a gap, this method's works of separation did worse than predicting no change. They are those of ideal, clean faces, and can be many times the measured ones, above all on diamond, SiC and nitrides. Our DFT code often warns that a k-mesh, which is shifted off Γ, lacks the crystal's symmetry. For 107 bulk crystals with that warning, the HSE06 gaps were within 0.1 eV of VASP's. Its effect on the slabs is untested.", "warnings": ["Nothing tests how far the two crystals would react in time, or whether this interface could be grown. Other faces, endings or oxygen contents can give very different values."], "caution": "Some of these results are doubtful; see the notes after them.", "substrate": {"formula": "Si", "space_group": "Fd-3m", "lattice_lengths_A": [5.431, 5.431, 5.431], "face": "(110)", "cells_in_the_ending": 1, "outer_planes_before_relaxing": "Si₂, Si₂ at 1.9 Å", "hse06_gap_eV": 1.12, "r2scan_rvv10_gap_without_spin_orbit_coupling_eV": 0.72, "spin_orbit_coupling_included": false, "bare_ionisation_energy_eV": 5.53, "bare_electron_affinity_eV": 4.42}, "film": {"formula": "CoAl", "space_group": "Pm-3m", "lattice_lengths_A": [2.817, 2.817, 2.817], "face": "(110)", "cells_in_the_ending": 1, "outer_planes_before_relaxing": "CoAl, CoAl at 2.0 Å", "on_the_relaxed_bare_face": "each element's outermost atom lies at a depth of 0.0 Å for Al and 0.2 Å for Co", "note": "The lattice lengths are the unstrained crystal's, and the bare levels the strained film's.", "bare_work_function_eV": 4.98}, "fit": "11 cells of CoAl(110) on 6 of Si(110), with [1-13] along [1-1-1], in 125.1 Å² and 288 atoms; the film is strained by +0.7% and +0.7% in the plane and −0.1% along its normal", "values": {"electron_barrier_eV": 0.52, "hole_barrier_eV": 0.6, "work_of_separation_J_per_m2": 3.1, "shortest_distance_across_A": 2.2, "interface_dipole_eV": 0.05}, "standard_errors": {}, "definitions": {"electron_barrier_eV": "The substrate's conduction edge less the Fermi level.", "hole_barrier_eV": "The Fermi level less the substrate's valence edge.", "work_of_separation_J_per_m2": "The energy to part the interface into two relaxed slabs, with the film still strained.", "shortest_distance_across_A": "The shortest distance between an atom of the substrate and one of the film.", "interface_dipole_eV": "How far joining raises the film's levels against the substrate's, from where a common vacuum level puts them."}, "search": ["the learned potential PET-MAD, with D3's dispersion, relaxed 32 placings, and has a work of separation of 3.20 J/m² for this one", "Si ends, before relaxing and in one cell of its face, in Si₂, Si₂ at 1.9 Å", "CoAl ends, before relaxing and in one cell of its face, in CoAl, CoAl at 2.0 Å", "the far face of Si, away from the interface, is capped with hydrogen, which the count of atoms includes"], "other_endings": [], "bonding": "shortest distance across 2.20 Å (Co–Si, the film's atom first); contacts within 1.17 times their covalent radii and 0.7 Å of both atoms' shortest: Co–Si 15.2 per nm² at 2.20–2.74 Å, Al–Si 9.6 per nm² at 2.38–2.71 Å", "structure": {"cell_A": [[7.681, 5.431, 0.0], [-7.681, 10.862, 0.0], [0.0, 0.0, 48.0]], "symbols": "Si Si Si Si Si Si Si Si Si Si Si Si Si Si Si Si Si Si Si Si Si Si Si Si H H Si Si Si Si Si Si Si Si Si Si Si Si Si Si Si Si Si Si Si Si Si Si Si Si H H Si Si Si Si Si Si Si Si Si Si Si Si Si Si Si Si Si Si Si Si Si Si Si Si H H Si Si Si Si Si Si Si Si Si Si Si Si Si Si Si Si Si Si Si Si Si Si Si Si H H Si Si Si Si Si Si Si Si Si Si Si Si Si Si Si Si Si Si Si Si Si Si Si Si H H Si Si Si Si Si Si Si Si Si Si Si Si Si Si Si Si Si Si Si Si Si Si Si Si H H Co Al Co Al Co Al Co Al Co Al Co Al Co Al Co Al Co Al Co Al Co Al Co Al Co Al Co Al Co Al Co Al Co Al Co Al Co Al Co Al Co Al Co Al Co Al Co Al Co Al Co Al Co Al Co Al Co Al Co Al Co Al Co Al Co Al Co Al Co Al Co Al Co Al Co Al Co Al Co Al Co Al Co Al Co Al Co Al Co Al Co Al Co Al Co Al Co Al Co Al Co Al Co Al Co Al Co Al Co Al Co Al Co Al Co Al Co Al Co Al Co Al Co Al Co Al Co Al Co Al Co Al", "substrate_atoms": 156, "positions_from_the_learned_potential_A": [[-3.83, 6.79, 8.08], [-1.91, 5.45, 8.08], [-1.91, 9.51, 9.98], [-3.83, 8.15, 9.98], [-3.84, 6.79, 11.89], [-1.92, 5.44, 11.9], [-1.92, 9.5, 13.81], [-3.84, 8.15, 13.81], [-3.84, 6.79, 15.73], [-1.92, 5.43, 15.73], [-1.92, 9.5, 17.65], [-3.84, 8.15, 17.65], [-3.84, 6.79, 19.57], [-1.92, 5.43, 19.57], [-1.92, 9.5, 21.49], [-3.84, 8.15, 21.49], [-3.84, 6.79, 23.41], [-1.92, 5.43, 23.41], [-1.91, 9.51, 25.33], [-3.86, 8.22, 25.27], [-3.88, 6.73, 27.04], [-1.99, 5.41, 27.17], [-2.12, 9.35, 29.09], [-3.79, 7.55, 29.18], [-3.83, 7.65, 6.87], [-1.91, 4.58, 6.87], [-3.83, 12.22, 8.08], [-1.91, 10.88, 8.08], [-1.91, 14.94, 9.98], [3.85, 2.72, 9.98], [-3.84, 12.22, 11.89], [-1.92, 10.87, 11.9], [-1.92, 14.94, 13.81], [-3.84, 13.58, 13.81], [-3.84, 12.22, 15.73], [-1.92, 10.86, 15.73], [5.76, 4.07, 17.65], [3.84, 2.72, 17.65], [-3.84, 12.22, 19.57], [-1.92, 10.86, 19.57], [-1.92, 14.94, 21.49], [3.84, 2.72, 21.49], [-3.84, 12.22, 23.41], [-1.92, 10.86, 23.41], [5.74, 4.17, 25.4], [3.86, 2.75, 25.31], [-3.82, 12.21, 27.17], [-1.93, 10.85, 27.26], [-1.67, 14.69, 29.34], [-3.79, 13.5, 29.09], [-3.83, 13.09, 6.87], [-1.91, 10.01, 6.87], [0.01, 1.35, 8.08], [-5.75, 10.88, 8.08], [1.93, 4.08, 9.98], [0.01, 2.72, 9.98], [0.0, 1.36, 11.89], [-5.76, 10.87, 11.9], [1.92, 4.07, 13.81], [0.0, 2.72, 13.81], [0.0, 1.36, 15.73], [-5.76, 10.86, 15.73], [1.92, 4.07, 17.65], [0.0, 2.72, 17.65], [-0.0, 1.36, 19.57], [-5.76, 10.86, 19.57], [1.92, 4.07, 21.49], [0.0, 2.72, 21.49], [0.0, 1.36, 23.41], [-5.76, 10.86, 23.41], [1.92, 4.07, 25.33], [0.02, 2.66, 25.39], [0.01, 1.4, 27.43], [-5.72, 10.86, 27.31], [2.03, 4.17, 29.11], [-0.08, 2.91, 29.33], [0.01, 2.22, 6.87], [-5.75, 10.01, 6.87], [0.01, 6.79, 8.08], [1.93, 5.45, 8.08], [1.93, 9.51, 9.98], [0.01, 8.15, 9.98], [0.0, 6.79, 11.89], [1.92, 5.44, 11.9], [1.92, 9.5, 13.81], [0.0, 8.15, 13.81], [-0.0, 6.79, 15.73], [1.92, 5.43, 15.73], [1.92, 9.5, 17.65], [0.0, 8.15, 17.65], [-0.0, 6.79, 19.57], [1.92, 5.43, 19.57], [1.92, 9.5, 21.49], [0.0, 8.15, 21.49], [0.0, 6.79, 23.41], [1.92, 5.43, 23.41], [1.93, 9.37, 25.22], [-0.03, 8.1, 25.33], [-0.03, 6.72, 27.25], [1.94, 5.47, 27.2], [1.47, 9.98, 28.98], [-0.06, 8.23, 29.01], [0.01, 7.65, 6.87], [1.93, 4.58, 6.87], [0.01, 12.22, 8.08], [1.93, 10.88, 8.08], [-5.75, 9.51, 9.98], [0.01, 13.59, 9.98], [0.0, 12.22, 11.89], [1.92, 10.87, 11.9], [-5.76, 9.5, 13.81], [-0.0, 13.58, 13.81], [-0.0, 12.22, 15.73], [1.92, 10.86, 15.73], [-5.76, 9.5, 17.65], [-0.0, 13.58, 17.65], [-0.0, 12.22, 19.57], [1.92, 10.86, 19.57], [-5.76, 9.5, 21.49], [0.0, 13.58, 21.49], [0.0, 12.22, 23.41], [1.92, 10.86, 23.41], [-5.79, 9.54, 25.36], [-0.05, 13.65, 25.29], [0.01, 12.19, 27.08], [1.9, 10.88, 26.93], [-4.96, 9.81, 29.29], [0.45, 12.99, 29.19], [0.01, 13.09, 6.87], [1.93, 10.01, 6.87], [3.85, 6.79, 8.08], [5.77, 5.45, 8.08], [-1.91, 4.08, 9.98], [3.85, 8.15, 9.98], [3.84, 6.79, 11.89], [5.76, 5.44, 11.9], [-1.92, 4.07, 13.81], [3.84, 8.15, 13.81], [3.84, 6.79, 15.73], [5.76, 5.43, 15.73], [-1.92, 4.07, 17.65], [3.84, 8.15, 17.65], [3.84, 6.79, 19.57], [5.76, 5.43, 19.57], [-1.92, 4.07, 21.49], [3.84, 8.15, 21.49], [3.84, 6.79, 23.41], [5.76, 5.43, 23.41], [-1.89, 4.02, 25.3], [3.88, 8.09, 25.36], [3.83, 6.85, 27.39], [5.78, 5.41, 27.46], [-2.3, 4.43, 29.26], [3.26, 8.19, 29.32], [3.85, 7.65, 6.87], [5.77, 4.58, 6.87], [-1.18, 12.26, 40.98], [-0.13, 10.04, 41.13], [0.57, 11.28, 39.05], [-1.88, 11.03, 39.1], [-1.18, 12.26, 37.1], [-0.13, 10.04, 37.11], [0.57, 11.27, 35.1], [-1.87, 11.03, 35.13], [-1.18, 12.26, 33.15], [-0.13, 10.06, 33.07], [0.63, 11.28, 30.88], [-1.9, 11.09, 31.08], [3.01, 3.38, 40.98], [-3.62, 12.02, 41.13], [-2.93, 13.25, 39.05], [2.31, 2.14, 39.1], [3.01, 3.38, 37.1], [-3.62, 12.02, 37.11], [-2.92, 13.25, 35.14], [2.32, 2.14, 35.13], [3.01, 3.38, 33.15], [-3.63, 12.03, 33.14], [-2.95, 13.28, 31.17], [2.28, 2.12, 31.14], [0.92, 7.82, 40.98], [1.96, 5.6, 41.13], [2.66, 6.83, 39.05], [0.22, 6.59, 39.1], [0.92, 7.82, 37.1], [1.96, 5.6, 37.11], [2.66, 6.84, 35.13], [0.21, 6.6, 35.13], [0.89, 7.81, 33.14], [1.98, 5.61, 33.13], [2.74, 6.87, 31.16], [0.24, 6.56, 31.07], [-2.58, 9.8, 40.98], [-1.53, 7.58, 41.13], [-0.83, 8.81, 39.05], [-3.28, 8.56, 39.1], [-2.58, 9.8, 37.1], [-1.53, 7.57, 37.11], [-0.83, 8.81, 35.11], [-3.28, 8.56, 35.12], [-2.57, 9.82, 33.16], [-1.53, 7.56, 33.08], [-0.89, 8.82, 31.06], [-3.26, 8.62, 31.31], [-6.07, 11.77, 40.98], [-5.02, 9.55, 41.13], [-4.32, 10.78, 39.05], [-6.77, 10.54, 39.1], [-6.07, 11.77, 37.1], [-5.02, 9.55, 37.11], [-4.31, 10.78, 35.13], [-6.75, 10.53, 35.14], [-6.06, 11.75, 33.18], [-5.05, 9.54, 33.12], [-4.38, 10.78, 31.19], [-6.83, 10.56, 31.12], [-0.48, 5.35, 40.98], [0.57, 3.13, 41.13], [1.26, 4.36, 39.05], [-1.18, 4.12, 39.1], [-0.48, 5.35, 37.1], [0.57, 3.13, 37.11], [1.27, 4.37, 35.14], [-1.18, 4.13, 35.13], [-0.46, 5.37, 33.16], [0.59, 3.13, 33.2], [1.27, 4.36, 31.2], [-1.12, 4.11, 31.31], [-3.97, 7.33, 40.98], [-2.93, 5.11, 41.13], [-2.23, 6.34, 39.05], [3.01, 11.52, 39.1], [-3.97, 7.33, 37.1], [-2.93, 5.11, 37.11], [-2.23, 6.34, 35.11], [3.01, 11.52, 35.12], [-3.99, 7.31, 33.13], [-2.92, 5.12, 33.11], [-2.33, 6.29, 30.96], [3.0, 11.42, 31.11], [0.22, 14.73, 40.98], [1.26, 12.51, 41.13], [-5.72, 8.31, 39.05], [-0.48, 13.5, 39.1], [0.22, 14.73, 37.1], [1.26, 12.51, 37.11], [-5.72, 8.3, 35.11], [-0.48, 13.49, 35.13], [0.22, 14.73, 33.19], [1.27, 12.5, 33.06], [-5.64, 8.23, 30.74], [-0.52, 13.54, 31.3], [-1.88, 2.88, 40.98], [6.85, 6.09, 41.13], [-0.13, 1.9, 39.05], [5.1, 7.08, 39.1], [-1.88, 2.88, 37.1], [6.85, 6.09, 37.11], [-0.13, 1.9, 35.15], [5.1, 7.08, 35.14], [-1.88, 2.88, 33.2], [6.85, 6.09, 33.21], [-0.1, 1.89, 31.31], [5.19, 7.04, 31.12], [2.31, 10.29, 40.98], [3.36, 8.07, 41.13], [4.06, 9.3, 39.05], [1.61, 9.06, 39.1], [2.31, 10.29, 37.1], [3.36, 8.07, 37.11], [4.05, 9.31, 35.12], [1.61, 9.06, 35.12], [2.32, 10.28, 33.13], [3.37, 8.06, 33.14], [4.15, 9.25, 31.13], [1.61, 8.98, 31.23], [4.41, 5.85, 40.98], [-2.23, 14.49, 41.13], [6.15, 4.86, 39.05], [3.71, 4.61, 39.1], [4.41, 5.85, 37.1], [-2.23, 14.49, 37.11], [6.15, 4.86, 35.16], [3.7, 4.61, 35.13], [4.41, 5.85, 33.18], [-2.25, 14.49, 33.19], [6.14, 4.85, 31.3], [3.73, 4.65, 31.13]], "relaxed_positions_A": [[-3.83, 6.79, 8.08], [-1.91, 5.45, 8.08], [-1.91, 9.51, 9.98], [-3.83, 8.15, 9.98], [-3.84, 6.79, 11.89], [-1.92, 5.44, 11.9], [-1.92, 9.5, 13.81], [-3.84, 8.15, 13.81], [-3.84, 6.79, 15.73], [-1.92, 5.43, 15.73], [-1.92, 9.5, 17.65], [-3.84, 8.15, 17.65], [-3.84, 6.79, 19.57], [-1.92, 5.43, 19.57], [-1.92, 9.5, 21.49], [-3.84, 8.15, 21.49], [-3.84, 6.79, 23.41], [-1.92, 5.43, 23.41], [-1.9, 9.52, 25.34], [-3.86, 8.23, 25.28], [-3.88, 6.73, 27.04], [-2.01, 5.37, 27.17], [-2.14, 9.35, 29.05], [-3.77, 7.52, 29.2], [-3.83, 7.65, 6.87], [-1.91, 4.58, 6.87], [-3.83, 12.22, 8.08], [-1.91, 10.88, 8.08], [-1.91, 14.94, 9.98], [3.85, 2.72, 9.98], [-3.84, 12.22, 11.89], [-1.92, 10.87, 11.9], [-1.92, 14.94, 13.81], [-3.84, 13.58, 13.81], [-3.84, 12.22, 15.73], [-1.92, 10.86, 15.73], [5.76, 4.07, 17.65], [3.84, 2.72, 17.65], [-3.84, 12.22, 19.57], [-1.92, 10.86, 19.57], [-1.92, 14.94, 21.49], [3.84, 2.72, 21.49], [-3.84, 12.22, 23.41], [-1.92, 10.86, 23.41], [5.73, 4.18, 25.41], [3.86, 2.77, 25.3], [-3.81, 12.24, 27.16], [-1.91, 10.89, 27.25], [-1.68, 14.68, 29.36], [-3.8, 13.52, 29.09], [-3.83, 13.09, 6.87], [-1.91, 10.01, 6.87], [0.01, 1.35, 8.08], [-5.75, 10.88, 8.08], [1.93, 4.08, 9.98], [0.01, 2.72, 9.98], [0.0, 1.36, 11.89], [-5.76, 10.87, 11.9], [1.92, 4.07, 13.81], [0.0, 2.72, 13.81], [0.0, 1.36, 15.73], [-5.76, 10.86, 15.73], [1.92, 4.07, 17.65], [0.0, 2.72, 17.65], [0.0, 1.36, 19.57], [-5.76, 10.86, 19.57], [1.92, 4.07, 21.49], [0.0, 2.72, 21.49], [0.0, 1.36, 23.41], [-5.76, 10.86, 23.41], [1.91, 4.06, 25.33], [0.03, 2.64, 25.4], [0.01, 1.4, 27.47], [-5.7, 10.86, 27.33], [2.01, 4.14, 29.11], [-0.09, 2.93, 29.34], [0.01, 2.22, 6.87], [-5.75, 10.01, 6.87], [0.01, 6.79, 8.08], [1.93, 5.45, 8.08], [1.93, 9.51, 9.98], [0.01, 8.15, 9.98], [0.0, 6.79, 11.89], [1.92, 5.44, 11.9], [1.92, 9.5, 13.81], [0.0, 8.15, 13.81], [0.0, 6.79, 15.73], [1.92, 5.43, 15.73], [1.92, 9.5, 17.65], [0.0, 8.15, 17.65], [0.0, 6.79, 19.57], [1.92, 5.43, 19.57], [1.92, 9.5, 21.49], [0.0, 8.15, 21.49], [0.0, 6.79, 23.41], [1.92, 5.43, 23.41], [1.93, 9.36, 25.22], [-0.03, 8.1, 25.34], [-0.05, 6.67, 27.22], [1.94, 5.46, 27.21], [1.39, 9.94, 28.97], [-0.15, 8.21, 28.95], [0.01, 7.65, 6.87], [1.93, 4.58, 6.87], [0.01, 12.22, 8.08], [1.93, 10.88, 8.08], [-5.75, 9.51, 9.98], [0.01, 13.59, 9.98], [0.0, 12.22, 11.89], [1.92, 10.87, 11.9], [-5.76, 9.5, 13.81], [0.0, 13.58, 13.81], [0.0, 12.22, 15.73], [1.92, 10.86, 15.73], [-5.76, 9.5, 17.65], [0.0, 13.58, 17.65], [0.0, 12.22, 19.57], [1.92, 10.86, 19.57], [-5.76, 9.5, 21.49], [0.0, 13.58, 21.49], [0.0, 12.22, 23.41], [1.92, 10.86, 23.41], [-5.79, 9.55, 25.36], [-0.05, 13.67, 25.29], [0.04, 12.21, 27.08], [1.9, 10.86, 26.94], [-4.92, 9.79, 29.32], [0.48, 12.93, 29.24], [0.01, 13.09, 6.87], [1.93, 10.01, 6.87], [3.85, 6.79, 8.08], [5.77, 5.45, 8.08], [-1.91, 4.08, 9.98], [3.85, 8.15, 9.98], [3.84, 6.79, 11.89], [5.76, 5.44, 11.9], [-1.92, 4.07, 13.81], [3.84, 8.15, 13.81], [3.84, 6.79, 15.73], [5.76, 5.43, 15.73], [-1.92, 4.07, 17.65], [3.84, 8.15, 17.65], [3.84, 6.79, 19.57], [5.76, 5.43, 19.57], [-1.92, 4.07, 21.49], [3.84, 8.15, 21.49], [3.84, 6.79, 23.41], [5.76, 5.43, 23.41], [-1.9, 3.99, 25.3], [3.88, 8.07, 25.37], [3.82, 6.87, 27.42], [5.77, 5.39, 27.49], [-2.31, 4.47, 29.29], [3.21, 8.22, 29.35], [3.85, 7.65, 6.87], [5.77, 4.58, 6.87], [-1.18, 12.28, 41.02], [-0.13, 10.06, 41.17], [0.57, 11.29, 39.09], [-1.88, 11.04, 39.13], [-1.18, 12.28, 37.14], [-0.13, 10.06, 37.15], [0.57, 11.29, 35.12], [-1.87, 11.04, 35.16], [-1.17, 12.27, 33.16], [-0.13, 10.06, 33.09], [0.63, 11.26, 30.92], [-1.9, 11.1, 31.08], [3.01, 3.39, 41.02], [-3.62, 12.03, 41.17], [-2.92, 13.26, 39.09], [2.31, 2.16, 39.13], [3.01, 3.39, 37.14], [-3.62, 12.03, 37.15], [-2.92, 13.26, 35.16], [2.32, 2.15, 35.16], [3.01, 3.39, 33.18], [-3.62, 12.04, 33.15], [-2.93, 13.29, 31.17], [2.28, 2.15, 31.16], [0.92, 7.83, 41.02], [1.96, 5.61, 41.17], [2.66, 6.85, 39.09], [0.22, 6.6, 39.13], [0.92, 7.83, 37.14], [1.96, 5.61, 37.15], [2.66, 6.85, 35.16], [0.22, 6.61, 35.16], [0.89, 7.82, 33.16], [1.98, 5.62, 33.15], [2.76, 6.9, 31.19], [0.25, 6.58, 31.07], [-2.57, 9.81, 41.02], [-1.53, 7.59, 41.17], [-0.83, 8.82, 39.09], [-3.27, 8.57, 39.13], [-2.57, 9.81, 37.14], [-1.53, 7.59, 37.15], [-0.83, 8.82, 35.13], [-3.27, 8.57, 35.14], [-2.56, 9.84, 33.18], [-1.53, 7.57, 33.1], [-0.88, 8.83, 31.08], [-3.26, 8.65, 31.33], [-6.06, 11.78, 41.02], [-5.02, 9.56, 41.17], [-4.32, 10.8, 39.09], [-6.76, 10.55, 39.13], [-6.06, 11.78, 37.14], [-5.02, 9.56, 37.15], [-4.31, 10.79, 35.15], [-6.75, 10.55, 35.17], [-6.06, 11.76, 33.2], [-5.04, 9.55, 33.14], [-4.38, 10.8, 31.2], [-6.83, 10.58, 31.15], [-0.48, 5.36, 41.02], [0.57, 3.14, 41.17], [1.27, 4.38, 39.09], [-1.18, 4.13, 39.13], [-0.48, 5.36, 37.14], [0.57, 3.14, 37.15], [1.27, 4.39, 35.16], [-1.18, 4.14, 35.16], [-0.46, 5.39, 33.18], [0.6, 3.14, 33.22], [1.28, 4.39, 31.22], [-1.1, 4.11, 31.34], [-3.97, 7.34, 41.02], [-2.92, 5.12, 41.17], [-2.22, 6.35, 39.09], [3.01, 11.54, 39.13], [-3.97, 7.34, 37.14], [-2.92, 5.12, 37.15], [-2.23, 6.36, 35.13], [3.01, 11.53, 35.15], [-3.99, 7.32, 33.14], [-2.91, 5.12, 33.14], [-2.35, 6.29, 30.96], [3.0, 11.42, 31.16], [0.22, 14.75, 41.02], [1.27, 12.53, 41.17], [-5.72, 8.33, 39.09], [-0.48, 13.51, 39.13], [0.22, 14.75, 37.14], [1.27, 12.52, 37.15], [-5.71, 8.32, 35.13], [-0.47, 13.5, 35.16], [0.22, 14.75, 33.21], [1.28, 12.52, 33.08], [-5.6, 8.21, 30.75], [-0.51, 13.56, 31.31], [-1.87, 2.9, 41.02], [6.85, 6.11, 41.17], [-0.13, 1.91, 39.09], [5.11, 7.09, 39.13], [-1.87, 2.9, 37.14], [6.85, 6.11, 37.15], [-0.13, 1.91, 35.18], [5.1, 7.09, 35.17], [-1.87, 2.89, 33.23], [6.86, 6.11, 33.23], [-0.09, 1.91, 31.32], [5.2, 7.05, 31.15], [2.31, 10.3, 41.02], [3.36, 8.08, 41.17], [4.06, 9.31, 39.09], [1.62, 9.07, 39.13], [2.32, 10.3, 37.14], [3.36, 8.08, 37.15], [4.05, 9.32, 35.15], [1.61, 9.07, 35.15], [2.31, 10.29, 33.15], [3.38, 8.07, 33.17], [4.16, 9.25, 31.15], [1.63, 9.0, 31.25], [4.41, 5.86, 41.02], [-2.23, 14.5, 41.17], [6.15, 4.87, 39.09], [3.71, 4.62, 39.13], [4.41, 5.86, 37.14], [-2.22, 14.5, 37.15], [6.15, 4.87, 35.18], [3.71, 4.63, 35.16], [4.41, 5.86, 33.21], [-2.25, 14.5, 33.21], [6.13, 4.85, 31.32], [3.72, 4.66, 31.15]], "largest_force_eV_per_A": 0.025}, "notes_on_the_results": {"warnings": ["Alone, the slab of Si has states deep in its gap, as a face that isn't fully reconstructed does. Its bare levels, the dipole and the work may therefore be far from a real surface's, and so may the line-up where the crystals hardly bond."]}, "run_times": ["structure search with the learned potential PET-MAD and D3 (288 atoms): 675 s on 16 vCPUs (AMD EPYC).", "r²SCAN+rVV10 potentials and edges of a bulk crystal in our DFT code (2 atoms): 5 s on 16 vCPUs (Intel Xeon).", "HSE06 band edges of a bulk crystal in our DFT code (2 atoms): 6 s on 16 vCPUs (Intel Xeon).", "r²SCAN+rVV10 relaxation of a slab in our DFT code, 3 runs (132 to 288 atoms): 140 to 1,314 s each on 16 vCPUs (AMD EPYC, Intel Xeon).", "r²SCAN+rVV10 single point of a slab in our DFT code (288 atoms): 732 s on 60 vCPUs (Intel Xeon).", "r²SCAN+rVV10 single point of a slab in our DFT code, 2 runs (132 to 156 atoms): 140 to 327 s each on 16 vCPUs (AMD EPYC, Intel Xeon)."]}